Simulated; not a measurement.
{"material": "Cmcm NbB(010) on I4/mmm Ba₂ZrS₄(001)", "family": "metals on semiconductors and insulators", "design": {"substrate": "Ba2ZrS4", "film": "NbB", "fit": 1}, "method": "One abrupt interface between two stoichiometric slabs in vacuum, at 0 K, with the film strained to the substrate. Indices are on the axes of each space group's standard setting. Each crystal was relaxed beforehand in r²SCAN+rVV10 in VASP. The learned potential PET-MAD ranked its faces and endings, and with D3 chose the arrangement, and but for magnetic metals and some other magnets set the film's thinning and inner displacements and each slab's far face, which DFT holds as they are. r²SCAN+rVV10 in our DFT code (PAW, 480 eV, dipole correction) relaxed up to 6 Å on each side of the interface, and the same atoms of each slab alone, for up to three pairs of endings. The values are those of the pair with the highest work of separation less the cost of its two cuts, which is the potential's less what the bare slabs gain in DFT. Band edges are those of the unstrained bulk crystals in HSE06, plus any spin–orbit shift from r²SCAN in VASP, lined up by the atoms' potentials in each slab's middle, and followed to the interface along any field there.", "check_against_measurements": {"summary": "The barriers were compared with published measurements on 249 pairs, whatever face was measured and with a pair's two barriers related by its measured gap, and were 0.45 eV off for electrons and 0.53 for holes (root mean square), with the largest misses on wide gaps. Their differences between two substrates under one metal beat predicting none, though for electrons only narrowly without the gaps of over 5 eV, but those between two metals on one substrate didn't: they were 0.44 eV off against 0.38, though 70% of those measured at 0.2 eV or more had the right sign. The works were compared with those of 62 pairs, mostly from liquid drops on ceramics or glass and then raised by 28% (the median by which the solid metals' calculated surface energies exceed their liquids' measured surface tensions), and were 0.76 J/m² too high on average, most of all on nitrides, SiC and diamond, and their differences were worse than predicting none (1.04 against 0.54 J/m²). The dipole is unchecked. Where two metals' barriers were calculated to differ by 0.65 eV or more, the measured difference was typically a third of that, so a ranking of metals is the calculation's, and may not hold in real contacts. The 25 electron barriers that were calculated at 0.6 eV or less, with 1.5 eV or more for holes, were 0.5 eV too low on average. About a fifth of the library was added after this comparison: most of its magnets, ordered alloys and semimetals, every crystal of over 24 atoms, and those with Pr, Nd or a noble gas. Eleven electron barriers with those metals, seven of them Cr's, were then 0.77 eV off, or 0.43 without Cr on BN, which was 2.2 eV too low. Three more were stopped unfinished.", "properties": {"electron barrier": {"bar": "missed, with an error in a change of substrate of 0.63 eV, against a bar of 0.40 and 1.31 for predicting no change", "least_change_taken_as_resolved": "0.65 eV"}, "hole barrier": {"bar": "missed, with an error in a change of substrate of 0.80 eV, against a bar of 0.40 and 1.71 for predicting no change", "least_change_taken_as_resolved": "0.8 eV"}}, "failed": {"a barrier's change between two metals on one substrate": "an error of 0.44 eV, against a bar of 0.40 and 0.38 for predicting no change", "work of separation": "an error in a change of 1.04 J/m², against a bar of 0.45 and 0.54 for predicting no change"}}, "known_limit": "Against measurements of liquid metals on crystals with a gap, this method's works of separation did worse than predicting no change. They are those of ideal, clean faces, and can be many times the measured ones, above all on diamond, SiC and nitrides. Our DFT code often warns that a k-mesh, which is shifted off Γ, lacks the crystal's symmetry. For 107 bulk crystals with that warning, the HSE06 gaps were within 0.1 eV of VASP's. Its effect on the slabs is untested.", "warnings": ["Nothing tests how far the two crystals would react in time, or whether this interface could be grown. Other faces, endings or oxygen contents can give very different values."], "caution": "Some of these results are doubtful; see the notes after them.", "substrate": {"formula": "Ba2ZrS4", "space_group": "I4/mmm", "lattice_lengths_A": [4.958, 4.958, 15.764], "face": "(001)", "cells_in_the_ending": 1, "outer_planes_before_relaxing": "S, Ba at 0.3 Å, ZrS₂ at 2.6 Å", "on_the_relaxed_bare_face": "each element's outermost atom lies at a depth of 0.0 Å for S, 0.4 Å for Ba and 2.5 Å for Zr", "hse06_gap_eV": 1.36, "r2scan_rvv10_gap_without_spin_orbit_coupling_eV": 0.9, "spin_orbit_coupling_included": true, "bare_ionisation_energy_eV": 4.9, "bare_electron_affinity_eV": 3.54}, "film": {"formula": "NbB", "space_group": "Cmcm", "lattice_lengths_A": [3.292, 8.725, 3.164], "face": "(010)", "cells_in_the_ending": 1, "outer_planes_before_relaxing": "Nb, B at 0.8 Å, B at 1.8 Å, Nb at 2.5 Å", "on_the_relaxed_bare_face": "each element's outermost atom lies at a depth of 0.0 Å for Nb and 0.8 Å for B", "note": "The lattice lengths are the unstrained crystal's, and the bare levels the strained film's.", "bare_work_function_eV": 4.32}, "fit": "5 cells of NbB(010) on 2 of Ba₂ZrS₄(001), with [201] along [1-10], in 49.2 Å² and 102 atoms; the film is strained by −0.9% and −4.7% in the plane and +1.6% along its normal", "values": {"electron_barrier_eV": -0.59, "hole_barrier_eV": 1.95, "work_of_separation_J_per_m2": 1.51, "shortest_distance_across_A": 2.61, "interface_dipole_eV": 1.38}, "standard_errors": {"electron_barrier_eV": 0.59, "hole_barrier_eV": 0.59, "interface_dipole_eV": 0.59}, "definitions": {"electron_barrier_eV": "The substrate's conduction edge less the Fermi level.", "hole_barrier_eV": "The Fermi level less the substrate's valence edge.", "work_of_separation_J_per_m2": "The energy to part the interface into two relaxed slabs, with the film still strained.", "shortest_distance_across_A": "The shortest distance between an atom of the substrate and one of the film.", "interface_dipole_eV": "How far joining raises the film's levels against the substrate's, from where a common vacuum level puts them.", "standard_errors": "Rough allowances for tied endings, a field in a slab, charge in r²SCAN's bands or a semimetal's gap on the k-mesh. They aren't statistical, and leave out the method's own error."}, "search": ["the learned potential PET-MAD, with D3's dispersion, relaxed 32 placings, and has a work of separation of 1.70 J/m² for this one", "Ba₂ZrS₄ ends, before relaxing and in one cell of its face, in S, Ba at 0.3 Å, ZrS₂ at 2.6 Å", "NbB ends, before relaxing and in one cell of its face, in Nb, B at 0.8 Å, B at 1.8 Å, Nb at 2.5 Å"], "other_endings": [], "bonding": "shortest distance across 2.61 Å (Nb–S, the film's atom first); contacts within 1.17 times their covalent radii and 0.7 Å of both atoms' shortest: Nb–S 8.1 per nm² at 2.61–2.62 Å, Nb–Ba 2.0 per nm² at 3.00 Å", "structure": {"cell_A": [[4.958, 4.958, 0.0], [-4.958, 4.958, 0.0], [0.0, 0.0, 48.0]], "symbols": "S Ba Zr S S Ba S S Ba Zr S S Ba S S Ba Zr S S Ba S S Ba Zr S S Ba S S Ba Zr S S Ba S S Ba Zr S S Ba S Nb B B Nb Nb B B Nb Nb B B Nb Nb B B Nb Nb B B Nb Nb B B Nb Nb B B Nb Nb B B Nb Nb B B Nb Nb B B Nb Nb B B Nb Nb B B Nb Nb B B Nb Nb B B Nb Nb B B Nb", "substrate_atoms": 42, "positions_from_the_learned_potential_A": [[4.95, 4.95, 6.69], [-2.47, 7.44, 7.13], [-4.96, 4.96, 9.23], [2.48, 4.96, 9.27], [0.01, 7.44, 9.27], [2.48, 2.48, 11.5], [0.0, 0.0, 11.85], [2.48, 2.48, 14.57], [0.0, 0.0, 14.91], [2.48, 2.48, 17.15], [-0.0, 7.44, 17.15], [2.48, 4.96, 17.15], [4.96, 4.96, 19.39], [2.48, 2.48, 19.73], [4.96, 4.96, 22.45], [2.48, 2.48, 22.79], [0.0, 9.91, 24.94], [-2.48, 4.96, 25.07], [-0.0, 2.48, 25.08], [-2.48, 7.42, 27.08], [-4.94, 4.97, 27.75], [-0.01, 4.95, 6.69], [-2.47, 2.48, 7.13], [0.0, 4.96, 9.23], [-2.48, 4.96, 9.27], [0.01, 2.48, 9.27], [2.48, 7.44, 11.5], [0.0, 4.96, 11.85], [2.48, 7.44, 14.57], [0.0, 4.96, 14.91], [2.48, 7.44, 17.15], [-0.0, 2.48, 17.15], [-2.48, 4.96, 17.15], [-0.0, 4.96, 19.39], [-2.48, 2.48, 19.73], [-0.0, 4.96, 22.45], [-2.48, 2.48, 22.79], [0.0, 4.96, 24.94], [2.48, 4.95, 25.08], [-0.0, 7.43, 25.08], [2.48, 7.44, 27.03], [-0.0, 4.97, 27.74], [0.0, 0.01, 41.31], [2.98, 3.97, 40.52], [-0.49, 8.44, 39.55], [3.48, 5.46, 38.75], [-0.49, 8.44, 36.92], [2.48, 2.49, 36.13], [0.01, 0.01, 35.12], [2.98, 3.98, 34.34], [0.0, 0.01, 32.5], [2.99, 3.99, 31.74], [-0.48, 8.41, 30.76], [2.48, 2.49, 30.07], [-0.99, 6.95, 41.31], [-2.97, 5.96, 40.52], [-1.48, 5.46, 39.55], [2.48, 2.49, 38.75], [-1.48, 5.46, 36.92], [-3.47, 4.47, 36.13], [-0.99, 6.95, 35.12], [-2.97, 5.96, 34.34], [-0.97, 6.94, 32.51], [-2.98, 5.95, 31.74], [-1.51, 5.44, 30.76], [-3.54, 4.55, 29.87], [-1.98, 3.98, 41.31], [0.99, 7.94, 40.52], [-2.48, 2.49, 39.55], [-3.47, 4.47, 38.75], [-2.47, 2.49, 36.92], [0.5, 6.46, 36.13], [-1.98, 3.98, 35.12], [1.0, 7.94, 34.34], [-1.98, 3.95, 32.47], [1.01, 7.94, 31.64], [-2.48, 2.49, 30.59], [0.41, 6.38, 29.87], [1.99, 5.96, 41.31], [0.0, 4.97, 40.52], [1.49, 4.47, 39.55], [0.5, 6.45, 38.75], [1.49, 4.47, 36.92], [-0.49, 3.48, 36.13], [1.99, 5.96, 35.12], [0.0, 4.97, 34.34], [1.99, 5.98, 32.47], [0.0, 4.97, 31.71], [1.52, 4.49, 30.77], [-0.41, 3.55, 29.86], [0.99, 2.98, 41.31], [-0.99, 1.99, 40.52], [0.5, 1.5, 39.55], [-0.49, 3.48, 38.75], [0.5, 1.5, 36.92], [3.48, 5.46, 36.13], [1.0, 2.99, 35.12], [-0.99, 1.99, 34.34], [0.98, 2.99, 32.51], [-1.0, 2.0, 31.64], [0.48, 1.52, 30.76], [3.55, 5.39, 29.87]], "relaxed_positions_A": [[4.95, 4.95, 6.69], [-2.47, 7.44, 7.13], [-4.96, 4.96, 9.23], [2.48, 4.96, 9.27], [0.01, 7.44, 9.27], [2.48, 2.48, 11.5], [0.0, 0.0, 11.85], [2.48, 2.48, 14.57], [0.0, 0.0, 14.91], [2.48, 2.48, 17.15], [0.0, 7.44, 17.15], [2.48, 4.96, 17.15], [4.96, 4.96, 19.39], [2.48, 2.48, 19.73], [4.96, 4.96, 22.45], [2.48, 2.48, 22.79], [0.0, 9.92, 25.02], [-2.49, 4.96, 25.05], [0.0, 2.49, 25.04], [-2.48, 7.43, 27.09], [-4.95, 4.96, 27.73], [-0.01, 4.95, 6.69], [-2.47, 2.48, 7.13], [0.0, 4.96, 9.23], [-2.48, 4.96, 9.27], [0.01, 2.48, 9.27], [2.48, 7.44, 11.5], [0.0, 4.96, 11.85], [2.48, 7.44, 14.57], [0.0, 4.96, 14.91], [2.48, 7.44, 17.15], [0.0, 2.48, 17.15], [-2.48, 4.96, 17.15], [0.0, 4.96, 19.39], [-2.48, 2.48, 19.73], [0.0, 4.96, 22.45], [-2.48, 2.48, 22.79], [0.0, 4.96, 25.0], [2.49, 4.96, 25.06], [-0.0, 7.43, 25.04], [2.48, 7.44, 27.03], [-0.0, 4.97, 27.74], [0.0, 0.01, 41.38], [2.97, 3.97, 40.59], [-0.5, 8.44, 39.62], [3.47, 5.46, 38.82], [-0.49, 8.44, 36.99], [2.48, 2.49, 36.2], [0.0, 0.01, 35.19], [2.98, 3.98, 34.42], [0.0, 0.01, 32.56], [2.99, 3.99, 31.77], [-0.47, 8.42, 30.82], [2.48, 2.49, 30.09], [-0.99, 6.95, 41.38], [-2.98, 5.96, 40.59], [-1.49, 5.46, 39.62], [2.48, 2.49, 38.82], [-1.49, 5.46, 36.99], [-3.47, 4.47, 36.2], [-0.99, 6.95, 35.19], [-2.97, 5.95, 34.42], [-0.98, 6.95, 32.57], [-2.98, 5.95, 31.77], [-1.51, 5.43, 30.84], [-3.54, 4.57, 29.9], [-1.98, 3.97, 41.38], [0.99, 7.94, 40.59], [-2.48, 2.49, 39.62], [-3.47, 4.47, 38.82], [-2.48, 2.49, 36.99], [0.5, 6.45, 36.2], [-1.98, 3.98, 35.19], [0.99, 7.94, 34.42], [-1.98, 3.96, 32.54], [1.01, 7.94, 31.65], [-2.48, 2.49, 30.66], [0.39, 6.38, 29.91], [1.98, 5.96, 41.38], [-0.0, 4.96, 40.59], [1.49, 4.47, 39.62], [0.5, 6.45, 38.82], [1.49, 4.47, 36.99], [-0.49, 3.48, 36.2], [1.99, 5.96, 35.19], [0.0, 4.97, 34.42], [1.99, 5.98, 32.54], [0.0, 4.97, 31.75], [1.51, 4.5, 30.83], [-0.39, 3.55, 29.91], [0.99, 2.98, 41.38], [-0.99, 1.99, 40.59], [0.5, 1.5, 39.62], [-0.49, 3.48, 38.82], [0.5, 1.5, 36.99], [3.47, 5.46, 36.2], [0.99, 2.98, 35.19], [-0.99, 1.99, 34.42], [0.98, 2.98, 32.57], [-1.01, 1.99, 31.65], [0.48, 1.52, 30.82], [3.55, 5.36, 29.9]], "largest_force_eV_per_A": 0.042}, "notes_on_the_results": {"warnings": ["The Fermi level has reached r²SCAN's own conduction band, whose carriers hold it back, so the barriers are less sure. The edges are read just behind the relaxed atoms.", "A negative barrier's size isn't reliable, since the edges were corrected after the charge had settled, and the k-mesh misses the band's extremum. It means that there is little or no barrier, and that the other is about the gap."]}, "run_times": ["structure search with the learned potential PET-MAD and D3 (102 atoms): 92 s on 16 vCPUs (AMD EPYC).", "r²SCAN+rVV10 potentials and edges of a bulk crystal in our DFT code (7 atoms): 7 s on 16 vCPUs (AMD EPYC).", "HSE06 band edges of a bulk crystal in our DFT code (7 atoms): 10 s on 16 vCPUs (AMD EPYC).", "r²SCAN+rVV10 relaxation of a slab in our DFT code, 3 runs (42 to 102 atoms): 40 to 201 s each on 16 vCPUs (AMD EPYC).", "r²SCAN+rVV10 single point of a slab in our DFT code, 3 runs (42 to 102 atoms): 77 to 333 s each on 16 vCPUs (AMD EPYC, Intel Xeon)."]}